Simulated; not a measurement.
{"formula": "Nb12Pt3In", "space_group": "Pmmm", "property": "orbital make-up of the electronic states", "method": {"name": "r²SCAN, with Löwdin's projections of the states", "program": "our DFT code", "known_error": "In our tests on 61 crystals, our DFT code and VASP agreed within 0.05 eV on a centre and 1 point on a share nine times in ten, but another choice of orbitals often changes a share by 10 to 60% of itself, and typically moves a centre by 0.1 eV, or by 0.3 for an early metal's d and 0.7 for a metal's p."}, "notes": ["Our DFT code projects the states on free atoms' orbitals, made orthogonal by Löwdin's method, and our own script averages over energy, so counts and shares are approximate.", "A shell's centre is the mean energy of the middle 80% of its filled states, over all its element's atoms, and its marks are the means around their 10% and 90% points. Its count includes its share of the bonds, so a formally empty shell has one too.", "Energies are from the Fermi level, and states are counted down to −12 eV, or −17 for Nb 4d, In 5s and In 5p. A shell may have gaps between its marks, so its centre is a mean and needn't be a level. Weight in a distant band can pull a mark far out, and the centre too.", "Densities of states are of both spins, and are converged to about 5%, except beside narrow peaks and in dips. Those at the Fermi level are averaged over about 0.1 eV, so beside a steep edge they take in its tail.", "The rest of the states lies in shells that aren't named, such as most elements' outer s, or in no orbital, as between the atoms. Most metals' empty p shells aren't projected on, so their neighbours' counts and shares take in part of that weight.", "These states are calculated without spin–orbit coupling, which would split In 5p and Pt 5d."], "values": {"filled_shells": {"Nb 4d": {"electrons_per_atom": 4.2, "centre_eV": -2.22, "lower_mark_eV": -4.9, "upper_mark_eV": -0.5}, "Pt 5d": {"electrons_per_atom": 8.7, "centre_eV": -4.38, "lower_mark_eV": -5.1, "upper_mark_eV": -2.3}, "In 5s": {"electrons_per_atom": 1.0, "centre_eV": -6.78, "lower_mark_eV": -7.7, "upper_mark_eV": -3.3}, "In 5p": {"electrons_per_atom": 2.3, "centre_eV": -2.88, "lower_mark_eV": -4.8, "upper_mark_eV": -1.2}}, "states_at_the_fermi_level_per_eV_per_atom": 1.17, "mean_states_per_eV_per_atom_in_ranges_from_the_fermi_level": {"−1.5 to 0 eV": 0.86, "−0.3 to 0 eV": 0.84, "0 to 0.3 eV": 1.23, "0 to 1.5 eV": 0.8}, "shares_at_the_fermi_level_percent": {"Nb 4d": 82, "Pt 5d": 9, "In 5p": 1, "the rest": 8}, "states_at_the_fermi_level_per_eV_per_atom_of_its_element": {"Nb 4d": 1.28, "Pt 5d": 0.57, "In 5s": 0.025, "In 5p": 0.19}}, "structure": {"cell": {"a": 5.19, "b": 5.192, "c": 10.46}, "sites": [["Nb", "2i", 0.2491, 0, 0], ["Nb", "2j", 0.2411, 0, 0.5], ["Nb", "2r", 0, 0.5, 0.1203], ["Nb", "2r", 0, 0.5, 0.3658], ["Nb", "4v", 0.5, 0.2459, 0.2472], ["Pt", "1f", 0.5, 0.5, 0], ["Pt", "2q", 0, 0, 0.246], ["In", "1h", 0.5, 0.5, 0.5]], "relaxed_in": "r²SCAN", "starting_structure": "a guess, made by putting other elements into another crystal's structure, and relaxing or resizing it with learned potentials"}, "ground_state": {"method": "r²SCAN", "program": "our DFT code", "energy_above_hull_meV_per_atom": 14, "magnetic_order": "none"}, "notes_on_the_results": {"notes": ["Within 1.5 eV of the Fermi level the density of states, per eV and atom and averaged over about 0.1 eV, is highest (1.26) at +0.10 eV. It stays above half of that from −0.23 to +0.93 eV. Within 1.5 eV of the Fermi level it is lowest (0.41) at +1.30 eV."]}, "run_times": {"this_property": ["Our DFT code, r²SCAN single point with density of states (16 atoms, 196 k-points, 1,183-point k-mesh for the density of states): 31 s on 16 vCPUs (AMD EPYC)."]}}